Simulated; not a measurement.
{"formula": "Nb2V3Ge", "space_group": "P6_3/mmc", "property": "Bader charges", "method": {"name": "r²SCAN, with Bader's analysis of the density", "program": "our DFT code", "known_error": "In our tests on over 100 crystals, our DFT code's and VASP's mean charges of an element differed by 0.01 e in the median, and by about 0.3 e at most, in perchlorates, where our DFT code's match a calculation with all the electrons."}, "notes": ["A Bader charge is not an oxidation state: in a salt it's usually smaller, and in an alloy it also counts how the atoms share the space.", "Our own script averages the atoms' charges, and gives any maximum of the density on a bond between two like atoms of a non-metal or metalloid to those atoms.", "Electrons between the atoms, as in an electride, count as an atom's unless the density has a maximum there."], "structure": {"cell": {"a": 4.936, "c": 8.517}, "sites": [["Nb", "4f", "1/3", "2/3", 0.0617], ["V", "6h", 0.8281, 0.6562, 0.25], ["Ge", "2a", 0, 0, 0]], "relaxed_in": "r²SCAN", "starting_structure": "a guess, made by putting other elements into another crystal's structure, and relaxing or resizing it with learned potentials"}, "values": {"mean_charges_e": {"Nb": 0.5, "V": 0.1, "Ge": -1.31}, "mean_basin_volumes_Å3": {"Nb": 16.6, "V": 12.8, "Ge": 18.2}}, "ground_state": {"method": "r²SCAN", "program": "our DFT code", "energy_above_hull_meV_per_atom": 21, "magnetic_order": "none"}, "run_times": {"this_property": ["Our DFT code, r²SCAN single point with Bader charges (12 atoms, 600 k-points): 29 s on 4 vCPUs (AMD EPYC)."]}}